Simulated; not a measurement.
{"material": "P-3m1 Mg₃Sb₂(0001) on I-42m Cu₂CdSnS₄(001)", "family": "junctions of semiconductors and insulators", "design": {"substrate": "Cu2CdSnS4", "film": "Mg3Sb2", "fit": 1}, "method": "One abrupt interface between two stoichiometric slabs in vacuum, at 0 K, with the film strained to the substrate. Indices are on the axes of each space group's standard setting. Each crystal was relaxed beforehand in r²SCAN+rVV10 in VASP. The learned potential PET-MAD ranked its faces and endings, and with D3 chose the arrangement, and but for magnetic metals and some other magnets set the film's thinning and inner displacements and each slab's far face, which DFT holds as they are. r²SCAN+rVV10 in our DFT code (PAW, 480 eV, dipole correction) relaxed up to 6 Å on each side of the interface, and the same atoms of each slab alone, for up to three pairs of endings. The values are those of the pair with the highest work of separation less the cost of its two cuts, which is the potential's less what the bare slabs gain in DFT. Band edges are those of the unstrained bulk crystals in HSE06, plus any spin–orbit shift from r²SCAN in VASP, lined up by the atoms' potentials in each slab's middle, and followed to the interface along any field there.", "check_against_measurements": {"summary": "The valence offsets were compared with published measurements on 103 pairs, whatever face was measured, and the conduction offsets on 40, many of them derived from measured gaps. They were 0.91 and 0.93 eV off (root mean square). Half of the valence offsets were within 0.38 eV, but 19 missed by over 1 eV, and the worst by 3.9 eV. Sorted afterwards, those with a face that is said to be made neutral by a partly filled plane, or with a warning of a field, did no better than predicting no change, and those with a gap of over 6 eV were about 1.2 eV off. The work and the dipole are unchecked. About a fifth of the library was added after this comparison: most of its magnets, ordered alloys and semimetals, every crystal of over 24 atoms, and those with Pr, Nd or a noble gas.", "properties": {"valence offset": {"bar": "missed, with a mean error in a change of 0.92 eV, against a bar of 0.35 and 1.76 for predicting no change", "least_change_taken_as_resolved": "0.95 eV"}, "conduction offset": {"bar": "missed, with a mean error in a change of 0.70 eV, against a bar of 0.35 and 1.42 for predicting no change", "least_change_taken_as_resolved": "0.95 eV"}}}, "warnings": ["Nothing tests how far the two crystals would react in time, or whether this interface could be grown. Other faces, endings or oxygen contents can give very different values."], "caution": "Some of these results are doubtful; see the notes after them.", "substrate": {"formula": "Cu2CdSnS4", "space_group": "I-42m", "lattice_lengths_A": [5.559, 5.559, 10.857], "face": "(001)", "cells_in_the_ending": 1, "outer_planes_before_relaxing": "Cu, S₂ at 1.2 Å, CdSn at 2.7 Å (the cut goes through a plane of Cu₂, and leaves it partly filled, with Cu)", "on_the_relaxed_bare_face": "each element's outermost atom lies at a depth of 0.0 Å for Cu, 0.1 Å for S, 1.6 Å for Cd and 1.6 Å for Sn", "hse06_gap_eV": 1.07, "r2scan_rvv10_gap_without_spin_orbit_coupling_eV": 0.29, "spin_orbit_coupling_included": true, "bare_ionisation_energy_eV": 5.59, "bare_electron_affinity_eV": 4.52}, "film": {"formula": "Mg3Sb2", "space_group": "P-3m1", "lattice_lengths_A": [4.559, 4.559, 7.203], "face": "(0001)", "cells_in_the_ending": 1, "outer_planes_before_relaxing": "Mg, Sb at 1.0 Å, Mg at 2.6 Å", "on_the_relaxed_bare_face": "each element's outermost atom lies at a depth of 0.0 Å for Mg and 0.7 Å for Sb", "note": "The lattice lengths are the unstrained crystal's, and the bare levels the strained film's.", "hse06_gap_eV": 0.52, "r2scan_rvv10_gap_without_spin_orbit_coupling_eV": 0.54, "spin_orbit_coupling_included": true, "bare_ionisation_energy_eV": 3.97, "bare_electron_affinity_eV": 3.46}, "fit": "5 cells of Mg₃Sb₂(0001) on 3 of Cu₂CdSnS₄(001), with [1-100] along [110], in 92.7 Å² and 220 atoms; the film is strained by +3.5% and −0.4% in the plane and −0.8% along its normal", "values": {"valence_offset_eV": 1.41, "conduction_offset_eV": 0.85, "work_of_separation_J_per_m2": 0.73, "shortest_distance_across_A": 2.52, "interface_dipole_eV": -0.21, "alignment": "a broken gap (type III), with the lower conduction edge in Cu₂CdSnS₄ and the higher valence edge in Mg₃Sb₂"}, "standard_errors": {"valence_offset_eV": 0.2, "conduction_offset_eV": 0.2, "interface_dipole_eV": 0.2}, "definitions": {"valence_offset_eV": "The film's valence edge less the substrate's.", "conduction_offset_eV": "The film's conduction edge less the substrate's.", "work_of_separation_J_per_m2": "The energy to part the interface into two relaxed slabs, with the film still strained.", "shortest_distance_across_A": "The shortest distance between an atom of the substrate and one of the film.", "interface_dipole_eV": "How far joining raises the film's levels against the substrate's, from where a common vacuum level puts them.", "standard_errors": "Rough allowances for tied endings, a field in a slab, charge in r²SCAN's bands or a semimetal's gap on the k-mesh. They aren't statistical, and leave out the method's own error."}, "search": ["the learned potential PET-MAD, with D3's dispersion, relaxed 32 placings, and has a work of separation of 0.81 J/m² for this one", "Cu₂CdSnS₄ ends, before relaxing and in one cell of its face, in Cu, S₂ at 1.2 Å, CdSn at 2.7 Å (the cut goes through a plane of Cu₂, and leaves it partly filled, with Cu)", "Mg₃Sb₂ ends, before relaxing and in one cell of its face, in Mg, Sb at 1.0 Å, Mg at 2.6 Å"], "other_endings": [], "bonding": "shortest distance across 2.52 Å (Mg–S, the film's atom first); contacts within 1.17 times their covalent radii and 0.7 Å of both atoms' shortest: Mg–S 6.5 per nm² at 2.52–2.71 Å, Sb–Cu 3.2 per nm² at 2.53–2.58 Å, Mg–Cu 2.2 per nm² at 2.65–2.70 Å", "structure": {"cell_A": [[5.559, 5.559, 0.0], [-11.118, 5.559, 0.0], [0.0, 0.0, 67.2]], "symbols": "Cu S S Cd Sn S S Cu Cu S S Cd Sn S S Cu Cu S S Cd Sn S S Cu Cu S S Cd Sn S S Cu Cu S S Cd Sn S S Cu Cu S S Cd Sn S S Cu Cu S S Cd Sn S S Cu Cu S S Cd Sn S S Cu Cu S S Cd Sn S S Cu Cu S S Cd Sn S S Cu Cu S S Cd Sn S S Cu Cu S S Cd Sn S S Cu Cu S S Cd Sn S S Cu Cu S S Cd Sn S S Cu Cu S S Cd Sn S S Cu Mg Sb Mg Sb Mg Mg Sb Mg Sb Mg Mg Sb Mg Sb Mg Mg Sb Mg Sb Mg Mg Sb Mg Sb Mg Mg Sb Mg Sb Mg Mg Sb Mg Sb Mg Mg Sb Mg Sb Mg Mg Sb Mg Sb Mg Mg Sb Mg Sb Mg Mg Sb Mg Sb Mg Mg Sb Mg Sb Mg Mg Sb Mg Sb Mg Mg Sb Mg Sb Mg Mg Sb Mg Sb Mg Mg Sb Mg Sb Mg Mg Sb Mg Sb Mg Mg Sb Mg Sb Mg Mg Sb Mg Sb Mg Mg Sb Mg Sb Mg", "substrate_atoms": 120, "positions_from_the_learned_potential_A": [[-5.56, 2.79, 6.74], [-1.55, 6.9, 6.82], [-3.99, 9.77, 6.82], [-5.56, 5.56, 8.33], [-2.78, 8.34, 8.36], [-4.12, 6.99, 9.88], [-6.99, 4.12, 9.88], [-8.33, 5.55, 11.05], [0.0, 8.33, 11.06], [-4.22, 9.78, 12.25], [-1.34, 6.9, 12.25], [-2.78, 8.34, 13.77], [-5.56, 5.56, 13.77], [-6.9, 4.22, 15.29], [-4.22, 6.9, 15.29], [-0.0, 8.34, 16.49], [-8.34, 5.56, 16.49], [-1.44, 7.0, 17.68], [-4.12, 9.68, 17.68], [-5.56, 5.56, 19.2], [-2.78, 8.34, 19.2], [-4.12, 7.0, 20.72], [-7.0, 4.12, 20.72], [-8.34, 5.56, 21.92], [-0.0, 8.34, 21.92], [-4.22, 9.78, 23.11], [-1.34, 6.9, 23.11], [-2.78, 8.34, 24.63], [-5.56, 5.56, 24.63], [-6.9, 4.22, 26.15], [-4.22, 6.9, 26.15], [-5.51, 2.82, 27.32], [-8.38, 5.52, 27.33], [-1.43, 7.03, 28.47], [-4.2, 9.7, 28.54], [-5.61, 5.49, 29.93], [-2.86, 8.28, 29.97], [-4.09, 6.81, 31.51], [-7.16, 4.2, 31.46], [-5.85, 7.69, 32.54], [-5.56, 8.34, 6.74], [-7.11, 6.9, 6.82], [1.57, 4.21, 6.82], [-11.12, 5.56, 8.33], [-8.33, 8.34, 8.36], [-9.68, 6.99, 9.88], [-6.99, 9.68, 9.88], [2.78, 5.55, 11.05], [-5.56, 8.33, 11.06], [1.34, 4.22, 12.25], [-6.9, 6.9, 12.25], [2.78, 2.78, 13.77], [5.56, 5.56, 13.77], [4.22, 4.22, 15.29], [1.34, 1.34, 15.29], [-5.56, 8.34, 16.49], [2.78, 5.56, 16.49], [-7.0, 7.0, 17.68], [1.44, 4.12, 17.68], [-5.56, 11.12, 19.2], [2.78, 2.78, 19.2], [1.44, 1.44, 20.72], [4.12, 4.12, 20.72], [2.78, 5.56, 21.92], [-5.56, 8.34, 21.92], [1.34, 4.22, 23.11], [-6.9, 6.9, 23.11], [2.78, 2.78, 24.63], [5.56, 5.56, 24.63], [4.22, 4.22, 26.15], [1.34, 1.34, 26.15], [-5.57, 8.33, 27.31], [2.83, 5.61, 27.34], [-7.01, 6.98, 28.48], [1.47, 4.12, 28.48], [0.02, 0.03, 30.16], [-8.3, 8.36, 30.0], [1.46, 1.54, 31.59], [-6.87, 9.52, 31.6], [0.52, 3.28, 32.72], [0.0, 2.79, 6.74], [-1.55, 1.35, 6.82], [-3.99, 4.21, 6.82], [0.0, 5.56, 8.33], [-2.78, 2.78, 8.36], [1.44, 6.99, 9.88], [-1.43, 4.12, 9.88], [-2.77, 5.55, 11.05], [0.0, 2.77, 11.06], [-4.22, 4.22, 12.25], [-1.34, 1.34, 12.25], [-2.78, 2.78, 13.77], [-0.0, 5.56, 13.77], [-1.34, 4.22, 15.29], [1.34, 6.9, 15.29], [-0.0, 2.78, 16.49], [-2.78, 5.56, 16.49], [-1.44, 1.44, 17.68], [-4.12, 4.12, 17.68], [-0.0, 5.56, 19.2], [-2.78, 2.78, 19.2], [1.44, 7.0, 20.72], [-1.44, 4.12, 20.72], [-2.78, 5.56, 21.92], [-0.0, 2.78, 21.92], [-4.22, 4.22, 23.11], [-1.34, 1.34, 23.11], [-2.78, 2.78, 24.63], [-0.0, 5.56, 24.63], [-1.34, 4.22, 26.15], [1.34, 6.9, 26.15], [-0.04, 2.74, 27.37], [-2.78, 5.56, 27.33], [-1.44, 1.43, 28.64], [-4.07, 4.1, 28.54], [0.08, 5.62, 29.92], [-2.77, 2.82, 30.19], [1.24, 7.08, 31.63], [-1.21, 4.18, 31.56], [-0.61, 8.05, 32.56], [-7.1, 5.72, 60.46], [-4.55, 4.93, 59.86], [-6.26, 3.19, 58.1], [-6.97, 5.83, 56.54], [-4.4, 5.05, 55.56], [-6.97, 5.83, 53.63], [-4.41, 5.06, 52.65], [-6.24, 3.22, 51.02], [-6.97, 5.83, 49.39], [-4.4, 5.05, 48.41], [-6.97, 5.83, 46.48], [-4.41, 5.06, 45.5], [-6.24, 3.22, 43.87], [-6.97, 5.83, 42.24], [-4.4, 5.05, 41.26], [-6.97, 5.83, 39.33], [-4.39, 5.08, 38.41], [-5.47, 4.06, 35.97], [-6.26, 6.59, 34.81], [-2.57, 5.59, 33.15], [0.68, 3.49, 60.46], [-7.88, 8.27, 59.86], [-9.59, 6.52, 58.1], [0.81, 3.6, 56.54], [-7.74, 8.39, 55.56], [0.81, 3.61, 53.63], [-7.74, 8.39, 52.65], [-9.58, 6.56, 51.02], [0.81, 3.61, 49.39], [-7.74, 8.39, 48.41], [0.81, 3.61, 46.48], [-7.74, 8.39, 45.5], [-9.58, 6.56, 43.87], [0.81, 3.61, 42.24], [-7.74, 8.39, 41.26], [0.81, 3.61, 39.33], [-7.77, 8.39, 38.39], [-8.65, 6.37, 36.51], [1.29, 4.2, 34.96], [-7.26, 9.25, 34.21], [-5.99, 10.16, 60.46], [-3.44, 9.38, 59.86], [-5.15, 7.64, 58.1], [-5.86, 10.28, 56.54], [-3.29, 9.5, 55.56], [-5.86, 10.28, 53.63], [-3.29, 9.51, 52.65], [-5.13, 7.67, 51.02], [-5.86, 10.28, 49.39], [-3.29, 9.5, 48.41], [-5.86, 10.28, 46.48], [-3.29, 9.51, 45.5], [-5.13, 7.67, 43.87], [-5.86, 10.28, 42.24], [-3.29, 9.5, 41.26], [-5.86, 10.28, 39.33], [-3.28, 9.52, 38.38], [-4.34, 8.48, 35.88], [-10.65, 5.38, 34.74], [-8.36, 5.59, 33.18], [-2.66, 6.83, 60.46], [-0.1, 6.05, 59.86], [-1.81, 4.3, 58.1], [-2.52, 6.94, 56.54], [0.04, 6.17, 55.56], [-2.52, 6.94, 53.63], [0.04, 6.17, 52.65], [-1.8, 4.33, 51.02], [-2.52, 6.94, 49.39], [0.04, 6.17, 48.41], [-2.52, 6.94, 46.48], [0.04, 6.17, 45.5], [-1.8, 4.33, 43.87], [-2.52, 6.94, 42.24], [0.04, 6.17, 41.26], [-2.52, 6.94, 39.33], [0.05, 6.15, 38.42], [-1.95, 5.36, 36.52], [-1.75, 7.73, 34.85], [0.96, 6.8, 34.26], [-3.77, 2.38, 60.46], [-1.21, 1.6, 59.86], [2.63, 5.41, 58.1], [-3.63, 2.49, 56.54], [-1.07, 1.72, 55.56], [-3.64, 2.5, 53.63], [-1.07, 1.72, 52.65], [2.65, 5.44, 51.02], [-3.63, 2.49, 49.39], [-1.07, 1.72, 48.41], [-3.64, 2.5, 46.48], [-1.07, 1.72, 45.5], [2.65, 5.44, 43.87], [-3.63, 2.49, 42.24], [-1.07, 1.72, 41.26], [-3.64, 2.5, 39.33], [-1.11, 1.68, 38.38], [2.58, 5.36, 37.22], [-3.01, 3.42, 34.82], [-0.64, 2.24, 35.59]], "relaxed_positions_A": [[-5.56, 2.79, 6.74], [-1.55, 6.9, 6.82], [-3.99, 9.77, 6.82], [-5.56, 5.56, 8.33], [-2.78, 8.34, 8.36], [-4.12, 6.99, 9.88], [-6.99, 4.12, 9.88], [-8.33, 5.55, 11.05], [0.0, 8.33, 11.06], [-4.22, 9.78, 12.25], [-1.34, 6.9, 12.25], [-2.78, 8.34, 13.77], [-5.56, 5.56, 13.77], [-6.9, 4.22, 15.29], [-4.22, 6.9, 15.29], [0.0, 8.34, 16.49], [-8.34, 5.56, 16.49], [-1.44, 7.0, 17.68], [-4.12, 9.68, 17.68], [-5.56, 5.56, 19.2], [-2.78, 8.34, 19.2], [-4.12, 7.0, 20.72], [-7.0, 4.12, 20.72], [-8.34, 5.56, 21.92], [0.0, 8.34, 21.92], [-4.22, 9.78, 23.11], [-1.34, 6.9, 23.11], [-2.78, 8.34, 24.63], [-5.56, 5.56, 24.63], [-6.9, 4.22, 26.15], [-4.22, 6.9, 26.15], [-5.54, 2.8, 27.33], [-8.38, 5.52, 27.34], [-1.42, 7.01, 28.48], [-4.19, 9.69, 28.55], [-5.59, 5.53, 29.92], [-2.84, 8.28, 29.98], [-4.07, 6.81, 31.51], [-7.13, 4.21, 31.45], [-5.83, 7.69, 32.55], [-5.56, 8.34, 6.74], [-7.11, 6.9, 6.82], [1.57, 4.21, 6.82], [-11.12, 5.56, 8.33], [-8.33, 8.34, 8.36], [-9.68, 6.99, 9.88], [-6.99, 9.68, 9.88], [2.78, 5.55, 11.05], [-5.56, 8.33, 11.06], [1.34, 4.22, 12.25], [-6.9, 6.9, 12.25], [2.78, 2.78, 13.77], [5.56, 5.56, 13.77], [4.22, 4.22, 15.29], [1.34, 1.34, 15.29], [-5.56, 8.34, 16.49], [2.78, 5.56, 16.49], [-7.0, 7.0, 17.68], [1.44, 4.12, 17.68], [-5.56, 11.12, 19.2], [2.78, 2.78, 19.2], [1.44, 1.44, 20.72], [4.12, 4.12, 20.72], [2.78, 5.56, 21.92], [-5.56, 8.34, 21.92], [1.34, 4.22, 23.11], [-6.9, 6.9, 23.11], [2.78, 2.78, 24.63], [5.56, 5.56, 24.63], [4.22, 4.22, 26.15], [1.34, 1.34, 26.15], [-5.56, 8.34, 27.32], [2.83, 5.61, 27.35], [-7.01, 6.99, 28.48], [1.48, 4.13, 28.5], [0.01, 0.01, 30.18], [-8.31, 8.34, 30.04], [1.48, 1.49, 31.63], [-6.86, 9.51, 31.63], [0.48, 3.22, 32.71], [0.0, 2.79, 6.74], [-1.55, 1.35, 6.82], [-3.99, 4.21, 6.82], [0.0, 5.56, 8.33], [-2.78, 2.78, 8.36], [1.44, 6.99, 9.88], [-1.43, 4.12, 9.88], [-2.77, 5.55, 11.05], [0.0, 2.77, 11.06], [-4.22, 4.22, 12.25], [-1.34, 1.34, 12.25], [-2.78, 2.78, 13.77], [0.0, 5.56, 13.77], [-1.34, 4.22, 15.29], [1.34, 6.9, 15.29], [0.0, 2.78, 16.49], [-2.78, 5.56, 16.49], [-1.44, 1.44, 17.68], [-4.12, 4.12, 17.68], [0.0, 5.56, 19.2], [-2.78, 2.78, 19.2], [1.44, 7.0, 20.72], [-1.44, 4.12, 20.72], [-2.78, 5.56, 21.92], [0.0, 2.78, 21.92], [-4.22, 4.22, 23.11], [-1.34, 1.34, 23.11], [-2.78, 2.78, 24.63], [0.0, 5.56, 24.63], [-1.34, 4.22, 26.15], [1.34, 6.9, 26.15], [-0.02, 2.76, 27.39], [-2.78, 5.56, 27.34], [-1.44, 1.43, 28.65], [-4.08, 4.1, 28.52], [0.08, 5.61, 29.96], [-2.79, 2.82, 30.18], [1.27, 7.07, 31.65], [-1.23, 4.15, 31.56], [-0.56, 8.07, 32.54], [-7.13, 5.73, 60.49], [-4.57, 4.94, 59.89], [-6.28, 3.2, 58.13], [-6.99, 5.84, 56.57], [-4.43, 5.07, 55.58], [-7.0, 5.84, 53.65], [-4.43, 5.07, 52.67], [-6.27, 3.23, 51.04], [-6.99, 5.84, 49.41], [-4.43, 5.07, 48.44], [-7.0, 5.84, 46.5], [-4.43, 5.07, 45.52], [-6.27, 3.23, 43.9], [-6.99, 5.84, 42.27], [-4.43, 5.07, 41.29], [-7.0, 5.84, 39.36], [-4.42, 5.1, 38.43], [-5.43, 4.09, 35.98], [-6.25, 6.6, 34.81], [-2.57, 5.57, 33.17], [0.65, 3.5, 60.49], [-7.91, 8.28, 59.89], [-9.62, 6.53, 58.13], [0.79, 3.61, 56.57], [-7.76, 8.4, 55.58], [0.79, 3.62, 53.65], [-7.77, 8.4, 52.67], [-9.6, 6.57, 51.04], [0.79, 3.62, 49.41], [-7.76, 8.4, 48.44], [0.79, 3.62, 46.5], [-7.77, 8.4, 45.52], [-9.6, 6.57, 43.9], [0.79, 3.62, 42.27], [-7.76, 8.4, 41.29], [0.79, 3.62, 39.36], [-7.79, 8.4, 38.4], [-8.67, 6.35, 36.54], [1.28, 4.19, 34.92], [-7.26, 9.24, 34.25], [-6.02, 10.17, 60.49], [-3.46, 9.39, 59.89], [-5.17, 7.65, 58.13], [-5.88, 10.29, 56.57], [-3.32, 9.51, 55.58], [-5.88, 10.29, 53.65], [-3.32, 9.52, 52.67], [-5.16, 7.68, 51.04], [-5.88, 10.29, 49.41], [-3.32, 9.51, 48.44], [-5.88, 10.29, 46.5], [-3.32, 9.52, 45.52], [-5.16, 7.68, 43.9], [-5.88, 10.29, 42.27], [-3.32, 9.51, 41.29], [-5.88, 10.29, 39.36], [-3.3, 9.53, 38.37], [-4.33, 8.55, 35.87], [-10.68, 5.43, 34.68], [-8.33, 5.54, 33.22], [-2.68, 6.84, 60.49], [-0.13, 6.06, 59.89], [-1.84, 4.31, 58.13], [-2.55, 6.95, 56.57], [0.02, 6.18, 55.58], [-2.55, 6.95, 53.65], [0.02, 6.18, 52.67], [-1.82, 4.34, 51.04], [-2.55, 6.95, 49.41], [0.02, 6.18, 48.44], [-2.55, 6.95, 46.5], [0.02, 6.18, 45.52], [-1.82, 4.34, 43.9], [-2.55, 6.95, 42.27], [0.02, 6.18, 41.29], [-2.55, 6.95, 39.36], [0.03, 6.16, 38.42], [-2.02, 5.38, 36.57], [-1.75, 7.75, 34.8], [0.94, 6.82, 34.33], [-3.79, 2.39, 60.49], [-1.24, 1.61, 59.89], [2.61, 5.42, 58.13], [-3.66, 2.5, 56.57], [-1.09, 1.73, 55.58], [-3.66, 2.51, 53.65], [-1.1, 1.73, 52.67], [2.63, 5.45, 51.04], [-3.66, 2.5, 49.41], [-1.09, 1.73, 48.44], [-3.66, 2.51, 46.5], [-1.1, 1.73, 45.52], [2.63, 5.45, 43.9], [-3.66, 2.5, 42.27], [-1.09, 1.73, 41.29], [-3.66, 2.51, 39.36], [-1.14, 1.68, 38.41], [2.53, 5.35, 37.26], [-2.98, 3.4, 34.81], [-0.62, 2.26, 35.67]], "largest_force_eV_per_A": 0.018}, "notes_on_the_results": {"known_limit": "Our DFT code often warns that a k-mesh, which is shifted off Γ, lacks the crystal's symmetry. For 107 bulk crystals with that warning, the HSE06 gaps were within 0.1 eV of VASP's. Its effect on the slabs is untested. ", "warnings": ["Cu₂CdSnS₄'s bare levels, and so the dipole, are those of its partly filled plane, and may be far from a real surface's. So may the line-up, where the crystals hardly bond.", "In r²SCAN's narrower gaps the two crystals' bands overlap, so charge that passes between them may make the offsets too small.", "The joined cell has rearranged, moving an atom of Mg in Mg₃Sb₂ by 2.2 Å, and another search could end elsewhere.", "Alone, the slab of Mg₃Sb₂ has rearranged, moving an atom of Mg by 2.1 Å. Its bare levels are that slab's, and the work is measured against it."]}, "run_times": ["structure search with the learned potential PET-MAD and D3 (220 atoms): 417 s on 16 vCPUs (AMD EPYC).", "r²SCAN+rVV10 potentials and edges of a bulk crystal in our DFT code, 2 runs (5 to 8 atoms): 5 to 9 s each on 16 vCPUs (AMD EPYC).", "HSE06 band edges of a bulk crystal in our DFT code, 2 runs (5 to 8 atoms): 8 to 10 s each on 16 vCPUs (AMD EPYC).", "r²SCAN+rVV10 relaxation of a slab in our DFT code, 3 runs (100 to 220 atoms): 170 to 1,191 s each on 16 vCPUs (Intel Xeon).", "r²SCAN+rVV10 single point of a slab in our DFT code, 3 runs (100 to 220 atoms): 190 to 954 s each on 16 vCPUs (Intel Xeon)."]}